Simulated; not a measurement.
{"series": "Adsorption of Ta(NMe2)5 on bixbyite Y₂O₃(111)", "what_changes": "how the surface is ended", "about": "These values are gathered from the members' own records, and the series may have further members that aren't given here. A pair of members is compared in the methods that have both. The methods disagree on it if two put it in opposite orders, each by more than any stated margin, and it's otherwise too close to tell if one is within that margin. Signs are counted likewise. A percentage is null where the mean size is within the margin. Agreement between methods doesn't show that they're right.", "quantities": [{"quantity": "adsorption energy, in eV", "methods_and_checks": ["Plane-wave PAW DFT, with one adsorbate in a periodic slab's cell. A learned potential proposed the poses, r²SCAN+rVV10 relaxed the best, and the other functionals took its lowest structure, which they relaxed again on metals and left as it was elsewhere, so another form may be lower in them. Each value is for the lowest structure found in which the adsorbate stays whole, counted from the clean slab and the free adsorbate, and is negative for binding. A member that reacted in every start, or in effect in its lowest structure, is missing. Reactions weren't searched for and no barrier was calculated, so a member with no remark on a lower product may be only metastable too. Members can also differ in their cell, as each one's coverage shows, and unlike surfaces in their slab's thickness and in how fully they're ended."], "members": [{"member": "bare bixbyite Y₂O₃(111)", "note": "0.5 per nm²; Ta bonded to the surface's O at 2.01 Å; its class is unchecked against measurements", "r²SCAN+rVV10": -2.32, "rev-vdW-DF2": -1.79, "RPBE-D3": -1.85, "HSE06-D3": -2.66, "ωB97M-V": -2.55}, {"member": "fluorinated bixbyite Y₂O₃(111), with 3.1 bridging F per nm²", "note": "0.5 per nm²; Ta bonded to the surface's F at 2.27 Å; its class is unchecked against measurements", "r²SCAN+rVV10": -1.38, "rev-vdW-DF2": -0.95, "RPBE-D3": -1.08, "HSE06-D3": -1.66, "ωB97M-V": -1.51}, {"member": "hydroxylated bixbyite Y₂O₃(111), with 3.1 bridging OH per nm²", "note": "0.5 per nm²; Ta bonded to the surface's O at 2.26 Å; its class is unchecked against measurements", "r²SCAN+rVV10": -1.21, "rev-vdW-DF2": -0.79, "RPBE-D3": -1.01, "HSE06-D3": -1.49, "ωB97M-V": -1.34}], "agreement": {"margin": 0.05, "all methods": {"on_each_member's_sign": {"agree": 3, "disagree": 0}, "on_each_pair's_order": {"agree": 3, "disagree": 0}}, "rev-vdW-DF2 against r²SCAN+rVV10": {"on_each_member's_sign": {"agree": 3, "disagree": 0}, "on_each_pair's_order": {"agree": 3, "disagree": 0}, "mean_difference": 0.46, "mean_absolute_difference_as_percent_of_the_mean_size": 28.1, "mean_absolute_difference_in_changes_between_members_as_percent_of_their_mean_size": 9.9}, "RPBE-D3 against r²SCAN+rVV10": {"on_each_member's_sign": {"agree": 3, "disagree": 0}, "on_each_pair's_order": {"agree": 3, "disagree": 0}, "mean_difference": 0.323, "mean_absolute_difference_as_percent_of_the_mean_size": 19.8, "mean_absolute_difference_in_changes_between_members_as_percent_of_their_mean_size": 24.3}, "HSE06-D3 against r²SCAN+rVV10": {"on_each_member's_sign": {"agree": 3, "disagree": 0}, "on_each_pair's_order": {"agree": 3, "disagree": 0}, "mean_difference": -0.3, "mean_absolute_difference_as_percent_of_the_mean_size": 18.3, "mean_absolute_difference_in_changes_between_members_as_percent_of_their_mean_size": 5.4}, "ωB97M-V against r²SCAN+rVV10": {"on_each_member's_sign": {"agree": 3, "disagree": 0}, "on_each_pair's_order": {"agree": 3, "disagree": 0}, "mean_difference": -0.163, "mean_absolute_difference_as_percent_of_the_mean_size": 10.0, "mean_absolute_difference_in_changes_between_members_as_percent_of_their_mean_size": 9.0}}}]}